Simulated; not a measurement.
{"series": "Guests at the Σ3 (111)[1-10] symmetric tilt boundary of Ta (bcc)", "what_changes": "the guest", "about": "These values are gathered from the members' own records, and the series may have further members that aren't given here. A pair of members is compared in the methods that have both. The methods disagree on it if two put it in opposite orders, each by more than any stated margin, and it's otherwise too close to tell if one is within that margin. Signs are counted likewise. A percentage is null where the mean size is within the margin. Agreement between methods doesn't show that they're right.", "quantities": [{"quantity": "segregation energy, in eV: the guest's lowest form at the boundary less its lowest in the bulk, so negative where it's bound", "methods_and_checks": ["r²SCAN relaxations, from a learned potential's search, with the other methods as single points on those structures, scaled to their own lattices. They're at 0 K, with one guest in a small periodic cell. In our tests on 14 cases in metals, twice the area moved the lowest segregation energy by 0.04 eV on average (6% of the mean size, and at most 0.20 eV), and the change in the work of separation by 0.05 eV on average (5% of the mean size, and at most 0.39 eV). Harder searches on other potentials found a form over 0.05 eV lower, in the bulk or at the boundary, in none of 40 random cases, and on the faces in 1 of 40. This sort missed its lab check, of segregation energies in metals. Differences between guests' enthalpies in one metal were off by 0.43 eV, or 139% of their measured size. The median of three of our higher-energy boundaries stood for a polycrystal. Ours is the lowest site's energy at 0 K, while a measurement is made hot, and averages over many sites."], "members": [{"member": "H", "r²SCAN": -0.06, "PBEsol": -0.11, "RPBE": -0.06}, {"member": "C", "r²SCAN": -0.82, "PBEsol": -0.84, "RPBE": -0.77}, {"member": "N", "r²SCAN": -0.67, "PBEsol": -0.68, "RPBE": -0.62}, {"member": "O", "r²SCAN": -0.6, "PBEsol": -0.61, "RPBE": -0.57}, {"member": "Si", "r²SCAN": -1.71, "PBEsol": -1.63, "RPBE": -1.63}, {"member": "Cu", "r²SCAN": -1.36, "PBEsol": -1.26, "RPBE": -1.18}], "agreement": {"margin": 0.05, "all methods": {"on_each_member's_sign": {"agree": 6, "disagree": 0}, "on_each_pair's_order": {"agree": 14, "disagree": 0, "too_close_to_tell": 1}}, "PBEsol against r²SCAN": {"on_each_member's_sign": {"agree": 6, "disagree": 0}, "on_each_pair's_order": {"agree": 15, "disagree": 0}, "mean_difference": 0.015, "mean_absolute_difference_as_percent_of_the_mean_size": 5.2, "mean_absolute_difference_in_changes_between_members_as_percent_of_their_mean_size": 9.8}, "RPBE against r²SCAN": {"on_each_member's_sign": {"agree": 6, "disagree": 0}, "on_each_pair's_order": {"agree": 14, "disagree": 0, "too_close_to_tell": 1}, "mean_difference": 0.065, "mean_absolute_difference_as_percent_of_the_mean_size": 7.5, "mean_absolute_difference_in_changes_between_members_as_percent_of_their_mean_size": 9.8}}}, {"quantity": "change in the ideal work of separation, in eV for each guest, when the boundary is parted into two free faces, with the guest in its lowest form on or just under either face", "methods_and_checks": ["r²SCAN relaxations, from a learned potential's search, with the other methods as single points on those structures, scaled to their own lattices. They're at 0 K, with one guest in a small periodic cell. In our tests on 14 cases in metals, twice the area moved the lowest segregation energy by 0.04 eV on average (6% of the mean size, and at most 0.20 eV), and the change in the work of separation by 0.05 eV on average (5% of the mean size, and at most 0.39 eV). Harder searches on other potentials found a form over 0.05 eV lower, in the bulk or at the boundary, in none of 40 random cases, and on the faces in 1 of 40. This sort passed its lab check, of the sign of a guest's effect on cohesion in metals. Most of those measurements are loose, and the size of the change is unchecked."], "members": [{"member": "H", "note": "In r²SCAN, on the faces, the cell without the guest is magnetic, which may be an artefact.", "r²SCAN": -0.43, "PBEsol": -0.38, "RPBE": -0.42}, {"member": "C", "note": "In r²SCAN, on the faces, the cell without the guest is magnetic, which may be an artefact.", "r²SCAN": 0.73, "PBEsol": 0.75, "RPBE": 0.71}, {"member": "N", "note": "In r²SCAN, on the faces, the cell without the guest is magnetic, which may be an artefact.", "r²SCAN": 0.47, "PBEsol": 0.56, "RPBE": 0.33}, {"member": "O", "note": "In r²SCAN, on the faces, the cell without the guest is magnetic, which may be an artefact.", "r²SCAN": -0.55, "PBEsol": -0.55, "RPBE": -0.84}, {"member": "Si", "note": "In r²SCAN, on the faces, the cell without the guest is magnetic, which may be an artefact.", "r²SCAN": 0.15, "PBEsol": 0.16, "RPBE": 0.15}, {"member": "Cu", "note": "In r²SCAN, on the faces, the cell without the guest is magnetic, which may be an artefact.", "r²SCAN": 0.02, "PBEsol": -0.01, "RPBE": -0.15}], "agreement": {"margin": 0.05, "all methods": {"on_each_member's_sign": {"agree": 5, "disagree": 0, "too_close_to_tell": 1}, "on_each_pair's_order": {"agree": 15, "disagree": 0}}, "PBEsol against r²SCAN": {"on_each_member's_sign": {"agree": 5, "disagree": 0, "too_close_to_tell": 1}, "on_each_pair's_order": {"agree": 15, "disagree": 0}, "mean_difference": 0.0233, "mean_absolute_difference_as_percent_of_the_mean_size": 8.5, "mean_absolute_difference_in_changes_between_members_as_percent_of_their_mean_size": 8.2}, "RPBE against r²SCAN": {"on_each_member's_sign": {"agree": 5, "disagree": 0, "too_close_to_tell": 1}, "on_each_pair's_order": {"agree": 15, "disagree": 0}, "mean_difference": -0.102, "mean_absolute_difference_as_percent_of_the_mean_size": 26.8, "mean_absolute_difference_in_changes_between_members_as_percent_of_their_mean_size": 23.1}}}]}